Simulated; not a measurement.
{"series": "Adsorption of the hydrides of C, N, O and F on a free monolayer of h-BN", "what_changes": "the element", "about": "These values are gathered from the members' own records, and the series may have further members that aren't given here. A pair of members is compared in the methods that have both. The methods disagree on it if two put it in opposite orders, each by more than any stated margin, and it's otherwise too close to tell if one is within that margin. Signs are counted likewise. A percentage is null where the mean size is within the margin. Agreement between methods doesn't show that they're right.", "quantities": [{"quantity": "adsorption energy, in eV", "methods_and_checks": ["Plane-wave PAW DFT, with one adsorbate in a periodic slab's cell. A learned potential proposed the poses, r²SCAN+rVV10 relaxed the best, and the other functionals took its lowest structure, which they relaxed again on metals and left as it was elsewhere, so another form may be lower in them. Each value is for the lowest structure found in which the adsorbate stays whole, counted from the clean slab and the free adsorbate, and is negative for binding. A member that reacted in every start, or in effect in its lowest structure, is missing. Reactions weren't searched for and no barrier was calculated, so a member with no remark on a lower product may be only metastable too. Members can also differ in their cell, as each one's coverage shows, and unlike surfaces in their slab's thickness and in how fully they're ended."], "members": [{"member": "CH4", "note": "0.7 per nm²; no bond to the surface; its class is unchecked against measurements", "r²SCAN+rVV10": -0.13, "rev-vdW-DF2": -0.12, "RPBE-D3": -0.13, "HSE06-D3": -0.13, "ωB97M-V": -0.15}, {"member": "NH3", "note": "0.7 per nm²; no bond to the surface; its class is unchecked against measurements", "r²SCAN+rVV10": -0.15, "rev-vdW-DF2": -0.13, "RPBE-D3": -0.13, "HSE06-D3": -0.13, "ωB97M-V": -0.15}, {"member": "H2O", "note": "0.7 per nm²; hydrogen-bonded; its class is unchecked against measurements", "r²SCAN+rVV10": -0.15, "rev-vdW-DF2": -0.13, "RPBE-D3": -0.14, "HSE06-D3": -0.13, "ωB97M-V": -0.14}, {"member": "HF", "note": "0.7 per nm²; hydrogen-bonded; its class is unchecked against measurements", "r²SCAN+rVV10": -0.22, "rev-vdW-DF2": -0.2, "RPBE-D3": -0.21, "HSE06-D3": -0.19, "ωB97M-V": -0.19}], "agreement": {"margin": 0.05, "all methods": {"on_each_member's_sign": {"agree": 4, "disagree": 0}, "on_each_pair's_order": {"agree": 0, "disagree": 0, "too_close_to_tell": 6}}, "rev-vdW-DF2 against r²SCAN+rVV10": {"on_each_member's_sign": {"agree": 4, "disagree": 0}, "on_each_pair's_order": {"agree": 3, "disagree": 0, "too_close_to_tell": 3}, "mean_difference": 0.0175, "mean_absolute_difference_as_percent_of_the_mean_size": 10.8, "mean_absolute_difference_in_changes_between_members_as_percent_of_their_mean_size": null}, "RPBE-D3 against r²SCAN+rVV10": {"on_each_member's_sign": {"agree": 4, "disagree": 0}, "on_each_pair's_order": {"agree": 3, "disagree": 0, "too_close_to_tell": 3}, "mean_difference": 0.01, "mean_absolute_difference_as_percent_of_the_mean_size": 6.2, "mean_absolute_difference_in_changes_between_members_as_percent_of_their_mean_size": null}, "HSE06-D3 against r²SCAN+rVV10": {"on_each_member's_sign": {"agree": 4, "disagree": 0}, "on_each_pair's_order": {"agree": 3, "disagree": 0, "too_close_to_tell": 3}, "mean_difference": 0.0175, "mean_absolute_difference_as_percent_of_the_mean_size": 10.8, "mean_absolute_difference_in_changes_between_members_as_percent_of_their_mean_size": null}, "ωB97M-V against r²SCAN+rVV10": {"on_each_member's_sign": {"agree": 4, "disagree": 0}, "on_each_pair's_order": {"agree": 0, "disagree": 0, "too_close_to_tell": 6}, "mean_difference": 0.005, "mean_absolute_difference_as_percent_of_the_mean_size": 9.2, "mean_absolute_difference_in_changes_between_members_as_percent_of_their_mean_size": null}}}]}